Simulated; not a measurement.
{"reaction": "SiHCl3 + (CH3)2NNH2 → SiCl3NHN(CH3)2 + H2", "what": "Protolysis in the gas: the CH3N(CH3)NH of (CH3)2NNH2 takes the place of H on Si, and that leaves with its H.", "about": "One reaction of two uncharged molecules in the gas. The first is a precursor for atomic layer or chemical vapour deposition, a fragment of one or the product of its earlier exchanges, and the other a co-reactant, etchant, by-product or radical that it may meet. Such reactions run where doses overlap, and are only analogues of those on a surface. The reaction was listed by rule, so the same pair may react faster in another way, and its molecules may never have been made. Each is taken as a monomer, though some, such as BH3 and many of Al's, dimerise. Formulas show which atoms are joined, and no multiple bonds.", "method": {"program": "PySCF 2.15.1, in Gaussian basis sets with density fitting. Elements beyond Kr have scalar-relativistic core potentials, and lighter ones no relativity.", "search": "The learned potential OrbMol-v2 searched each molecule's shapes, conformers and spins. It sought the path from random guesses with the bonds half made, and by drawing the free molecules together, and followed each saddle down on both sides. Isomers of one complex are taken to interconvert freely.", "structures": "The lowest few forms of each molecule and the lowest path's saddles were relaxed in ωB97X-D3(BJ), in def2-TZVP with def2-SVP on C and H. So were that path's intermediates, and the reactants' complex and the deepest one where the potential binds them by over 34 kJ/mol, in one whole spin. That functional also gave the harmonic vibrations (by finite differences), the dipoles, the Mayer bond orders and the Hirshfeld charges, whose free atoms are spherical, spin-restricted Hartree–Fock ones.", "energies": "Single points on those structures in def2-TZVPD, with no counterpoise correction. ωB97M-V is the main method, and each molecule has the spin that is lowest in it. Open shells are unrestricted, and so is a singlet saddle, pair's complex or molecule with a partly filled d shell, where ωB97X-D3(BJ) finds that lower. Those states were tested for stability only in that functional, from which the others start. The d⁰ molecules of Cr, Ru and Os were tested too, unless a doubt says otherwise, but are taken as open shells only where all four functionals prefer that by 8 kJ/mol or more, since exact exchange favours it. Other singlet molecules are restricted and untested. r²SCAN has no exact exchange, and usually puts barriers too low. Spin–orbit coupling is left out, but for the levels of free O, OH and halogen atoms, which are from separate first-order PBE0 runs in our DFT code.", "CCSD(T)": "On restricted Hartree–Fock orbitals with a frozen core, in def2-TZVPP, plus MP2's change on going to def2-QZVPP. It isn't extrapolated to a complete basis. Transition metals' outer s and p shells, and the d shells of Ga to Br and In to I, are correlated in these valence bases with no counterpoise correction, which overbinds their saddles and complexes (by up to 26 kJ/mol, or 39%, in a few tests in MP2).", "thermal_terms": "Ideal gases at 1 bar, of rigid rotors with unscaled harmonic vibrations, each in one conformer. The entropy of modes under about 100 cm⁻¹ is damped by Grimme's formula. All the methods share these terms.", "rates": "Transition-state theory from the free reactants over each saddle, with Eckart's tunnelling. That is in series with their meeting, as hard spheres 5 Å across, and with the products' parting, by detailed balance with such a meeting (or for a single product, with its falling apart at kT/h). They're forward rates, in the limit of high pressure, with any complex in a steady state. An error of 10 kJ/mol changes one eightfold at 300 °C. The shared entropies' error can be tenfold too, and isn't in the spread."}, "known_errors": ["Against measurements on small molecules, ωB97M-V missed three of our five marks. Its reaction enthalpies are off by 7 kJ/mol on average (8%) in 27 cases with no transition metal, which passed, and by 20 (24%) in 14 with one, which missed. Its 16 rates of abstraction are off threefold on average, which passed. Its 12 other rates are off twentyfold, and their changes between like cases by 106%, which missed. The worst are its only two of transition metals: Ti(NMe2)4 with NH3 is ten million times too slow, for no known reason, and Fe(CO)4 with H2, which changes spin, 20,000 times too fast. Its 20 activation energies are off by 7 kJ/mol (42%), which missed. In that order CCSD(T), which lacks that Ti case, is off by 6%, 16%, elevenfold, eightfold and 21%. Four more cases have no calculated rate. Nearly all the rates are of silanes and germanes, and none is of Mo, W, Ru, Rh or Ir, nor of an exchange between centres, a silylation, an addition to an oxo or a transfer of O.", "In 47 random cases with a rate, most of them small, a separate search from other random starts gave one over ten times higher in 1 (2%), by 300,000 times, and over ten times lower in 2.", "DFT refines only the potential's lowest saddle for a stage, unless that fails. "], "molecules": {"SiHCl3": {"spin": "singlet", "reacting_bonds": ["Si–H 1.47 Å, order 0.94"], "charges_e": ["Si +0.35"], "dipole_D": 0.83, "symmetry_number": 3}, "(CH3)2NNH2": {"spin": "singlet", "reacting_bonds": ["H–N 1.01 Å, order 0.99"], "dipole_D": 1.7, "symmetry_number": 1}, "SiCl3NHN(CH3)2": {"spin": "singlet", "reacting_bonds": ["Si–N 1.68 Å, order 1.25; summed over that group's 2 donor atoms, 1.29"], "charges_e": ["Si +0.37"], "dipole_D": 3.4, "symmetry_number": 1}, "H2": {"spin": "singlet", "reacting_bonds": ["H–H 0.76 Å, order 1.00"], "dipole_D": 0.0, "symmetry_number": 2}}, "reaction_enthalpy_at_298_K_kJ_mol": {"ωB97M-V": -69.7, "PW6B95-D3(BJ)": -67.0, "PBE0-D3(BJ)": -64.9, "r²SCAN-D4": -71.3, "CCSD(T)": -67.9, "range": "6.4 kJ/mol, 9% of their mean size", "signs": "agree"}, "of_which_zero_point_kJ_mol": -22.6, "reaction_entropy_at_298_K_J_mol_K": -52.3, "ωB97M-V_reaction_free_energy_at_1_bar_kJ_mol": {"100 °C": -49.5, "200 °C": -43.7, "300 °C": -38.2, "400 °C": -32.8}, "paths": [{"whole_spin": "singlet", "tries": 176, "path": "The lowest found. A lower one may exist.", "stages": [{"saddle_between": "the reactants' complex and the products' complex, by descents on the potential, whose saddle is like this one", "imaginary_mode_cm-1": "1515i", "enthalpy_over_the_free_reactants_at_298_K_kJ_mol": {"ωB97M-V": 146.2, "PW6B95-D3(BJ)": 145.6, "PBE0-D3(BJ)": 132.6, "r²SCAN-D4": 130.5, "CCSD(T)": 154.2, "range": "23.7 kJ/mol, 17% of their mean size", "signs": "agree"}, "of_which_zero_point_kJ_mol": -7.3, "entropy_at_298_K_J_mol_K": -178.0, "parting": ["Si–H 1.74 Å, order 0.53", "H–N 1.28 Å, order 0.38"], "forming": ["Si–N 1.84 Å, order 0.83; summed over that group's 2 donor atoms, 0.87", "H–H 1.06 Å, order 0.42"], "other_bonds_between_the_two": ["Si–H 1.83 Å, order 0.20"], "charge_on_the_first_reactants_atoms_e": -0.19, "structure_Å": "Cl 0.00 0.00 0.00; Si 0.96 1.68 -0.66; H 2.24 0.63 -1.19; Cl -0.60 3.06 -0.32; Cl 2.39 2.61 0.48; C -0.88 1.58 -3.49; H -1.40 1.55 -2.52; H -1.37 0.86 -4.17; H -0.98 2.60 -3.91; N 0.51 1.18 -3.33; C 1.22 1.12 -4.60; H 1.26 2.10 -5.10; H 2.25 0.76 -4.43; H 0.71 0.40 -5.25; N 1.20 2.05 -2.44; H 2.14 1.30 -2.00; H 1.20 3.03 -2.74"}], "lowest_complexes_found": [{"what": "the reactants' complex", "enthalpy_over_the_free_reactants_at_298_K_kJ_mol": {"ωB97M-V": -28.2, "PW6B95-D3(BJ)": -25.9, "PBE0-D3(BJ)": -27.5, "r²SCAN-D4": -26.4, "range": "2.3 kJ/mol, 9% of their mean size", "signs": "agree"}, "entropy_at_298_K_J_mol_K": -178.6, "parting": ["Si–H 1.48 Å, order 0.90", "H–N 1.02 Å, order 0.97"], "forming": ["Si–N 2.18 Å, order 0.50; summed over that group's 2 donor atoms, 0.53", "H–H 2.14 Å, order 0.00"], "charge_on_the_first_reactants_atoms_e": -0.24}]}], "rates": {"°C": [100, 200, 300, 400], "log10_rate_constant_cm3_per_molecule_and_s": {"ωB97M-V": [-35.4, -31.4, -28.7, -26.7], "PW6B95-D3(BJ)": [-35.3, -31.3, -28.6, -26.6], "PBE0-D3(BJ)": [-33.5, -29.9, -27.4, -25.6], "r²SCAN-D4": [-33.2, -29.7, -27.2, -25.5], "CCSD(T)": [-36.5, -32.3, -29.4, -27.3], "range": [3.3, 2.6, 2.2, 1.8]}, "ωB97M-V_log10_chance_per_collision": [-25.9, -22.0, -19.3, -17.3], "ωB97M-V_limited_at_300_°C_by": "a saddle", "ωB97M-V_tunnelling_factor_at_the_highest_saddle": [7.7, 2.9, 2.0, 1.6]}, "run_times": ["search over shapes, conformers and spins, with the learned potential OrbMol-v2, 4 runs (2 to 15 atoms): 12 to 28 s each on 4 vCPUs (AMD EPYC, Intel Xeon).", "ωB97X-D3(BJ) relaxations and vibrations, and single points in four functionals, in PySCF, 2 runs (5 to 15 atoms): 83 to 913 s each on 8 vCPUs (Intel Xeon).", "ωB97X-D3(BJ) relaxations and vibrations, and single points in four functionals, in PySCF, 2 runs (2 to 12 atoms): 8 to 291 s each on 4 vCPUs (AMD EPYC).", "search for a reaction's path, with the learned potential OrbMol-v2, 2 runs (17 atoms): 464 to 473 s each on 16 vCPUs (AMD EPYC).", "ωB97X-D3(BJ) saddle search and vibrations, and single points in four functionals, in PySCF (17 atoms): 1,260 s on 8 vCPUs (Intel Xeon).", "ωB97X-D3(BJ) relaxation of a complex, its vibrations, and single points in four functionals, in PySCF (17 atoms): 1,338 s on 8 vCPUs (AMD EPYC).", "CCSD(T) in a triple-zeta basis, and MP2 in that and a quadruple-zeta one, in PySCF (17 atoms): 1,787 s on 32 vCPUs (AMD EPYC).", "CCSD(T) in a triple-zeta basis, and MP2 in that and a quadruple-zeta one, in PySCF, 2 runs (2 to 5 atoms): 4 to 143 s each on 4 vCPUs (AMD EPYC).", "CCSD(T) in a triple-zeta basis, and MP2 in that and a quadruple-zeta one, in PySCF (12 atoms): 357 s on 8 vCPUs (AMD EPYC).", "CCSD(T) in a triple-zeta basis, and MP2 in that and a quadruple-zeta one, in PySCF (15 atoms): 3,340 s on 16 vCPUs (Intel Xeon)."]}